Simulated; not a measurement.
{"formula": "EuAcAl3O7", "space_group": "P2_1", "property": "effective masses", "method": {"name": "r²SCAN without spin–orbit coupling or phonons, as the bare bands' conductivity masses, averaged over each edge's carriers at 300 K", "program": "The DFT code and BoltzTraP2 26.3.1", "known_error": "Our tests don't cover masses that fail their checks, or that are from a gap under 0.1 eV."}, "notes": ["Carrier masses, by BoltzTraP2 on the DFT code's bands in r²SCAN without spin–orbit coupling, whose gap is 0.08 eV. They are averaged over the carriers in all of a band edge's valleys at 300 K, with one relaxation time. Below, k is in the reciprocal axes of the conventional cell. The figures in these notes are only a guide, and aren't given as values.", "Values are capped at 50 mₑ. A heavier mass is only rough, and the interpolation's noise can make it far too light.", "r²SCAN puts europium's filled 4f states too high, so the holes here may be theirs where a real crystal's aren't.", "The remaining notes are on the crystal's structure and ground state.", "r²SCAN can make the volume of a compound of divalent Eu 5% too small.", "r²SCAN puts europium's filled 4f states too high, so the real gap may be much wider than r²SCAN's.", "r²SCAN can choose the wrong magnetic order, or give one to a crystal that really has none."], "caution": "Some of these results are doubtful; see the notes after them.", "values": {"electron_mass_mₑ": null, "hole_mass_mₑ": null}, "structure": {"cell": {"a": 5.302, "b": 7.955, "c": 7.944, "beta": 90.35}, "sites": [["Eu", "2a", 0.0132, 0, 0.4185], ["Al", "2a", 0.4628, 0.4797, 0.8874], ["Al", "2a", 0.4653, 0.1943, 0.6025], ["Al", "2a", 0.4998, 0.3368, 0.2458], ["Ac", "2a", 0.0055, 0.6751, 0.0943], ["O", "2a", 0.2078, 0.6925, 0.3863], ["O", "2a", 0.2103, 0.9738, 0.1045], ["O", "2a", 0.3099, 0.4155, 0.0775], ["O", "2a", 0.3171, 0.675, 0.8451], ["O", "2a", 0.3177, 0.0058, 0.6746], ["O", "2a", 0.3235, 0.2444, 0.4078], ["O", "2a", 0.332, 0.342, 0.7405]], "relaxed_in": "r²SCAN", "starting_structure": "a guess, made by putting other elements into another crystal's structure, and relaxing or resizing it with learned potentials"}, "ground_state": {"method": "r²SCAN", "program": "dft", "energy_above_hull_meV_per_atom": 0, "magnetic_order": "ferromagnetic", "kind_of_order_is_decided_in_this_method": false}, "notes_on_the_results": {"notes": ["Electrons, whose edge lies at Γ: 0.52 mₑ at 3° from [101], 0.53 along b and 0.57 at 26° from [10−1], with a harmonic mean of 0.54. Their density-of-states mass, that of one band with both spins which would hold as many carriers as all their valleys do, is 0.37 mₑ. At the edge's own wavevector, the next band of its spin lies 1.48 eV higher. Among the states within 0.1 eV of the edge, that vertical distance falls to about 1.36 eV. The other spin's edge lies about 0.09 eV higher.", "Holes, whose edge lies at the zone-boundary point k = (0.5, 0, 0): 88 mₑ along b, 760 at 6° from a and 1700 at 6° from the normal to the ab plane, with a harmonic mean of 230. Their density-of-states mass, that of one band with both spins which would hold as many carriers as all their valleys do, is 33.9 mₑ. At the edge's own wavevector, the next band of its spin lies 0.01 eV lower. Among the states within 0.1 eV of the edge, that vertical distance falls to zero. The other spin's edge lies about 4.74 eV lower.", "With a gap under 0.1 eV the masses are unsure, since a slight error in the levels could close it, or change a light mass greatly.", "The remaining notes are on the crystal's structure and ground state.", "The magnetic order is undecided, since the lowest states are too close to rank with confidence."]}, "run_times": {"this_property": ["r²SCAN single point with band energies, 5 runs (24 atoms, 280 k-points, spin-polarised): from 5.5 min (bands at 53 k-points) to 8.5 min (bands at 320 k-points) on 16 vCPUs (Intel Xeon), summing to 37 min.", "BoltzTraP2, band interpolation and Boltzmann transport (24 atoms, 16 bands, 276 irreducible k-points): 9 s on 4 vCPUs (AMD EPYC).", "Together these used 9.8 vCPU-hours."]}}